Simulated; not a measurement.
{"series": "The size of S on a site of O in crystals with a gap, at the charge +2", "what_changes": "the host", "about": "These values are gathered from the members' own records, and the series may have further members that aren't given here. A pair of members is compared in the methods that have both. The methods disagree on it if two put it in opposite orders, each by more than any stated margin, and it's otherwise too close to tell if one is within that margin. Signs are counted likewise. A percentage is null where the mean size is within the margin. Agreement between methods doesn't show that they're right.", "quantities": [{"quantity": "the relaxation volume with the Fermi level tied to the conduction band's edge, in Å³", "methods_and_checks": ["Plane-wave PAW DFT, from supercells' stresses, with each method on its own lattice. Against measurements, and as a share of their mean size, HSE06 missed the volumes of 12 dopants in Si, Ge, GaAs and diamond by 20% on average, the pressure shifts of 16 levels in Si, Ge, GaAs and InP by 19%, and the traceless dipoles of 6 defects in Si and diamond by 26%, with every clear sign right. Most of those levels' shifts are largely the band's own. No other host was checked, and so no oxide or nitride."], "members": [{"member": "bixbyite In2O3", "HSE06": 27.3, "DD-r²SCAN": 26.2, "r²SCAN": 26.3}, {"member": "monoclinic HfO2", "HSE06": 7.1, "DD-r²SCAN": 8.2, "r²SCAN": 8.0}, {"member": "monoclinic ZrO2", "HSE06": 6.2, "DD-r²SCAN": 6.2, "r²SCAN": 6.4, "HSEsol": 6.8}, {"member": "polar Hf0.5Zr0.5O2 with its cations ordered", "HSE06": 17.6, "DD-r²SCAN": 17.9, "r²SCAN": 18.1}, {"member": "rock-salt MgO", "HSE06": 41.9, "DD-r²SCAN": 41.4, "r²SCAN": 41.0}, {"member": "β-Ga2O3", "HSE06": 25.7, "DD-r²SCAN": 24.9, "r²SCAN": 25.0}], "agreement": {"margin": 0.7, "all methods": {"on_each_member's_sign": {"agree": 6, "disagree": 0}, "on_each_pair's_order": {"agree": 15, "disagree": 0}}, "DD-r²SCAN against HSE06": {"on_each_member's_sign": {"agree": 6, "disagree": 0}, "on_each_pair's_order": {"agree": 15, "disagree": 0}, "mean_difference": -0.167, "mean_absolute_difference_as_percent_of_the_mean_size": 3.0, "mean_absolute_difference_in_changes_between_members_as_percent_of_their_mean_size": 6.0}, "r²SCAN against HSE06": {"on_each_member's_sign": {"agree": 6, "disagree": 0}, "on_each_pair's_order": {"agree": 15, "disagree": 0}, "mean_difference": -0.167, "mean_absolute_difference_as_percent_of_the_mean_size": 3.3, "mean_absolute_difference_in_changes_between_members_as_percent_of_their_mean_size": 5.9}}}]}